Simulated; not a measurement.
{"subject": "Diffusion of La along the Σ11 (113)[1-10] symmetric tilt boundary of Rh (fcc)", "series": ["Solutes and the host's own atoms diffusing along the Σ11 (113)[1-10] symmetric tilt boundary of Rh (fcc), in which the moving element changes", "Diffusion of La along grain boundaries of Rh (fcc), in which the boundary changes", "Diffusion of La along the Σ11 (113)[1-10] symmetric tilt boundary of metals, in which the host changes"], "method": "Plane-wave PAW r²SCAN, at a cutoff of 450 eV, with no spin–orbit coupling, zero-point energy, tunnelling or entropy. The periodic cell has 168 sites and one defect, 8.9 Å from its images. Its size is fixed, as are the atoms at its second boundary, 13.9 Å away. The perfect crystal's cell has 108 sites, and meshes that are about as dense. A learned potential proposed the defect's forms and the hops between them, some of several atoms at once, within about 4.5 Å of the boundary. An optimiser of ours then relaxed on r²SCAN's forces the forms that might be lowest, and the forms and saddles of the lowest routes, aiming at 0.03 eV/Å, on 5 k-points and with a Gaussian smearing of 0.25 eV. Those runs had no spin. It passed by those of the host's hops that the potential, corrected by the case's DFT results, put about 0.3 eV or more under their route's top. Hops in which atoms pass from site to site in a ring round the cell were left out. Each relaxed hop was traced from end to end, in steps that move no atom by more than about 1 Å, so a short one may have no points but its ends and its top. No frequencies were calculated. Each energy is a single point on 24 k-points, with a search for lower electronic states, extrapolated from a smearing of 0.15 eV. There the program solves a few k-points and interpolates to the rest, and the search's trials take a coarser mesh. The other methods are such single points on r²SCAN's deciding structures, on 24 k-points, scaled to their own volume of Rh: PBEsol (360 eV, lengths × 0.9943) and RPBE (360 eV, lengths × 1.0142). Lengths, charges and moments are r²SCAN's. A route is a chain of hops that carries La on without end, at least partly along the named direction, and its migration barrier is its highest point over that defect's lowest form. A guest and its vacancy or extra atom travel together, within about half the cell's width, so routes on which they part are left out. Each activation energy counts from the lowest state in its own cell, so where the boundary binds the mover it can have a higher one than the crystal and still carry more. An activation energy adds the cost of forming that defect from the lowest state of La in the same cell, with the host's atoms taken from or given to the perfect crystal.", "known_errors": "In random cases without a gap, a second search, twice as hard and on another potential, changed the easiest direction's value by 0.03 eV on average (2% of the mean value), and by over 0.1 eV in 4 of 32, and the other direction's by 0.02 eV on average (1% of the mean value), and by over 0.1 eV in 3 of 32. In tests, mostly of metals' grain boundaries, a new search in a cell of about twice the area changed the easiest direction's value by 0.15 eV on average (8% of the mean value), and by over 0.1 eV in 7 of 12, and the other direction's by 0.13 eV on average (6% of the mean value), and by over 0.1 eV in 3 of 11. One ordered boundary or interface at 0 K isn't a real one, which is more disordered and has many routes.", "lab_check": "This sort missed its lab check, of activation energies in metals. Differences between guests in one metal were off by 0.41 eV, or 148% of their measured size. Differences between metals' self-diffusion were off by 0.50 eV, or 54% of their measured size. Most guests' measurements are of the triple product, which includes segregation, and were compared with the route's top over the guest in the perfect crystal. The median of three of our higher-energy boundaries stood for a polycrystal. Each was taken in its easiest direction, though a real polycrystal needs the harder ones too.", "clean_boundary": {"method": "r²SCAN", "crystal": "fcc", "sigma": 11, "disorientation_deg": 50.48, "energy_J_m2": 0.515, "excess_volume_A": 0.12, "work_of_separation_J_m2": 4.86, "roomiest_hole_radius_A": 2.05, "roomiest_hole_radius_in_the_bulk_A": 1.9, "repeat_in_coincidence_cells": 1, "found_by": "A search of 3,020 trials on interatomic potentials, ranked by the learned PET-MAD, varied the grains' slide, the boundary's number of atoms and its repeat, at the crystal's composition. r²SCAN relaxed the lowest candidates, and this is the lowest of those that ended soundly, or the simplest that ties with it."}, "in_the_perfect_crystal": [{"defect": "La on a site", "searched": {"PET-MAD": {"starts": 5, "forms": 1}, "r²SCAN": {"forms": 1}}, "forms": [{"form": "A", "La": {"neighbours_A": {"Rh": [2.78, 2.78, 2.78, 2.78, 2.78, 2.78, 2.78, 2.78, 2.78, 2.78, 2.78, 2.78]}, "next_atom_beyond_those_A": 3.79, "Voronoi_volume_A3": 15.2, "from_the_nearest_Rh_site_A": 0.0, "Bader_charge_e": 1.2}, "over_the_lowest_form_eV": {"r²SCAN": 0.0}}], "lowest_form_over_the_lowest_state_of_La_here_eV": {"r²SCAN": 0.0, "PBEsol": 0.0, "RPBE": 0.0}}, {"defect": "La in place of Rh, with one Rh vacancy", "searched": {"PET-MAD": {"starts": 20, "forms": 7, "paths": 16}, "r²SCAN": {"forms": 2, "paths": 1}}, "forms": [{"form": "A", "La": {"neighbours_A": {"Rh": [2.53, 2.53, 2.53, 2.53]}, "next_atom_beyond_those_A": 3.05, "Voronoi_volume_A3": 18.4, "from_the_nearest_Rh_site_A": 1.33, "Bader_charge_e": 1.28}, "emptiest_Rh_site_before_it_was_emptied": {"neighbours_A": {"Rh": [2.69, 2.69, 2.69, 2.69, 2.69, 2.69, 2.69, 2.69, 2.69, 2.69, 2.69, 2.69]}, "next_atom_beyond_those_A": 3.8, "Voronoi_volume_A3": 13.7}, "nearest_atom_to_that_site_now_A": 1.36, "La_to_that_A": 1.36, "over_the_lowest_form_eV": {"r²SCAN": 0.0}}, {"form": "B", "La": {"neighbours_A": {"Rh": [2.77, 2.77, 2.78, 2.78, 2.78, 2.79, 2.79, 2.79, 2.79, 2.8, 2.8, 2.81]}, "next_atom_beyond_those_A": 3.76, "Voronoi_volume_A3": 15.3, "from_the_nearest_Rh_site_A": 0.04, "Bader_charge_e": 1.2}, "emptiest_Rh_site_before_it_was_emptied": {"neighbours_A": {"Rh": [2.69, 2.69, 2.69, 2.69, 2.69, 2.69, 2.69, 2.69, 2.69, 2.69, 2.69, 2.69]}, "next_atom_beyond_those_A": 3.8, "Voronoi_volume_A3": 13.7}, "nearest_atom_to_that_site_now_A": 2.56, "La_to_that_A": 4.62, "over_the_lowest_form_eV": {"r²SCAN": 1.11}}], "lowest_form_over_the_lowest_state_of_La_here_eV": {"r²SCAN": 0.64, "PBEsol": 0.9, "RPBE": 0.67}, "main_hops": [{"hop": 1, "between_forms": ["A", "B"], "atoms_that_move_A": [["Rh", 2.54], ["La", 1.33]], "La_at_the_top": {"neighbours_A": {"Rh": [2.64, 2.64, 2.66, 2.71, 2.81, 2.83, 2.94, 2.95, 2.97, 2.98, 3.06, 3.11]}, "next_atom_beyond_those_A": 3.5, "Voronoi_volume_A3": 16.4, "Bader_charge_e": 1.25}, "top_over_its_two_ends_eV": {"r²SCAN": [2.06, 0.95]}, "top_over_the_lowest_form_eV": {"r²SCAN": 2.06}}], "lowest_route_in_any_direction": {"hops_in_a_repeat": 4, "repeat_A": 2.69, "highest_hop": 1, "migration_barrier_eV": {"r²SCAN": 2.06, "PBEsol": 2.15, "RPBE": 1.86}}}, {"defect": "La as an interstitial, or on a site beside an interstitial Rh atom", "not_calculated": "The learned potential put this defect's forms, and any routes that it found, over 1 eV above another's."}], "at_the_boundary": [{"defect": "La on a site", "searched": {"PET-MAD": {"starts": 20, "forms": 4}, "r²SCAN": {"forms": 1}}, "forms": [{"form": "A", "La": {"height_A": 0.0, "neighbours_A": {"Rh": [2.73, 2.73, 2.81, 2.82, 2.82, 2.82, 2.82, 2.82, 2.93, 2.93, 2.93, 2.93]}, "next_atom_beyond_those_A": 3.7, "Voronoi_volume_A3": 16.4, "from_the_nearest_Rh_site_A": 0.17, "Bader_charge_e": 1.27}, "over_the_lowest_form_eV": {"r²SCAN": 0.0}}], "lowest_form_over_the_lowest_state_of_La_here_eV": {"r²SCAN": 0.87, "PBEsol": 0.68, "RPBE": 0.77}}, {"defect": "La in place of Rh, with one Rh vacancy", "searched": {"PET-MAD": {"starts": 103, "forms": 63, "paths": 300}, "r²SCAN": {"forms": 13, "paths": 11, "further_tops_looked_at": 2}}, "forms": [{"form": "A", "La": {"height_A": 0.0, "neighbours_A": {"Rh": [2.61, 2.72, 2.72]}, "next_atom_beyond_those_A": 3.02, "Voronoi_volume_A3": 19.7, "from_the_nearest_Rh_site_A": 1.27, "Bader_charge_e": 1.45}, "emptiest_Rh_site_before_it_was_emptied": {"height_A": 1.27, "neighbours_A": {"Rh": [2.53, 2.65, 2.65, 2.65, 2.65, 2.66, 2.69, 2.69, 2.74, 2.74, 2.74]}, "next_atom_beyond_those_A": 3.69, "Voronoi_volume_A3": 14.1}, "nearest_atom_to_that_site_now_A": 1.27, "La_to_that_A": 1.27, "over_the_lowest_form_eV": {"r²SCAN": 0.0}}, {"form": "B", "La": {"height_A": 1.58, "neighbours_A": {"Rh": [2.53, 2.55, 2.57, 2.6]}, "next_atom_beyond_those_A": 3.03, "Voronoi_volume_A3": 19.0, "from_the_nearest_Rh_site_A": 1.15, "Bader_charge_e": 1.3}, "emptiest_Rh_site_before_it_was_emptied": {"height_A": 2.33, "neighbours_A": {"Rh": [2.65, 2.65, 2.66, 2.69, 2.69, 2.7, 2.7, 2.7, 2.71, 2.71, 2.72, 2.72]}, "next_atom_beyond_those_A": 3.78, "Voronoi_volume_A3": 13.8}, "nearest_atom_to_that_site_now_A": 1.51, "La_to_that_A": 1.51, "over_the_lowest_form_eV": {"r²SCAN": 1.66}}, {"form": "C", "La": {"height_A": 0.0, "neighbours_A": {"Rh": [2.62, 2.62, 2.73, 2.73, 2.79, 2.79]}, "next_atom_beyond_those_A": 3.17, "Voronoi_volume_A3": 19.0, "from_the_nearest_Rh_site_A": 0.78, "Bader_charge_e": 1.33}, "emptiest_Rh_site_before_it_was_emptied": {"height_A": 0.0, "neighbours_A": {"Rh": [2.69, 2.69, 2.72, 2.72, 2.72, 2.72, 2.74, 2.74, 2.74, 2.74, 2.74, 2.74]}, "next_atom_beyond_those_A": 3.84, "Voronoi_volume_A3": 14.5}, "nearest_atom_to_that_site_now_A": 1.93, "La_to_that_A": 1.93, "over_the_lowest_form_eV": {"r²SCAN": 1.67}}, {"form": "D", "La": {"height_A": 0.02, "neighbours_A": {"Rh": [2.72, 2.73, 2.8, 2.8, 2.82, 2.82, 2.82, 2.82, 2.93, 2.93, 2.94, 2.94]}, "next_atom_beyond_those_A": 3.66, "Voronoi_volume_A3": 16.3, "from_the_nearest_Rh_site_A": 0.17, "Bader_charge_e": 1.25}, "emptiest_Rh_site_before_it_was_emptied": {"height_A": 1.27, "neighbours_A": {"Rh": [2.53, 2.65, 2.65, 2.65, 2.65, 2.66, 2.69, 2.69, 2.74, 2.74, 2.74]}, "next_atom_beyond_those_A": 3.69, "Voronoi_volume_A3": 14.1}, "nearest_atom_to_that_site_now_A": 2.41, "La_to_that_A": 3.73, "over_the_lowest_form_eV": {"r²SCAN": 2.55}}, {"form": "E", "La": {"height_A": 1.08, "neighbours_A": {"Rh": [2.52, 2.78, 2.79, 2.8, 2.81, 2.81, 2.83, 2.83, 2.84, 2.85, 2.88]}, "next_atom_beyond_those_A": 3.59, "Voronoi_volume_A3": 16.0, "from_the_nearest_Rh_site_A": 0.19, "Bader_charge_e": 1.2}, "emptiest_Rh_site_before_it_was_emptied": {"height_A": 1.27, "neighbours_A": {"Rh": [2.53, 2.65, 2.65, 2.65, 2.65, 2.66, 2.69, 2.69, 2.74, 2.74, 2.74]}, "next_atom_beyond_those_A": 3.69, "Voronoi_volume_A3": 14.1}, "nearest_atom_to_that_site_now_A": 2.4, "La_to_that_A": 3.55, "over_the_lowest_form_eV": {"r²SCAN": 2.64}}, {"form": "F", "La": {"height_A": 1.1, "neighbours_A": {"Rh": [2.54, 2.78, 2.81, 2.82, 2.82, 2.83, 2.84, 2.85, 2.86, 2.87, 2.89]}, "next_atom_beyond_those_A": 3.53, "Voronoi_volume_A3": 16.3, "from_the_nearest_Rh_site_A": 0.18, "Bader_charge_e": 1.24}, "emptiest_Rh_site_before_it_was_emptied": {"height_A": 2.33, "neighbours_A": {"Rh": [2.65, 2.65, 2.66, 2.69, 2.69, 2.7, 2.7, 2.7, 2.71, 2.71, 2.72, 2.72]}, "next_atom_beyond_those_A": 3.78, "Voronoi_volume_A3": 13.8}, "nearest_atom_to_that_site_now_A": 2.45, "La_to_that_A": 4.6, "over_the_lowest_form_eV": {"r²SCAN": 2.73}}], "lowest_form_over_the_lowest_state_of_La_here_eV": {"r²SCAN": 0.0, "PBEsol": 0.0, "RPBE": 0.0}, "main_hops": [{"hop": 1, "between_forms": ["A", "E"], "atoms_that_move_A": [["Rh", 2.7], ["La", 1.08]], "La_at_the_top": {"height_A": 0.95, "neighbours_A": {"Rh": [2.46, 2.71, 2.76, 2.77, 2.8, 2.89, 2.89, 2.89, 2.9, 2.92, 3.01]}, "next_atom_beyond_those_A": 3.35, "Voronoi_volume_A3": 16.2, "Bader_charge_e": 1.22}, "top_over_its_two_ends_eV": {"r²SCAN": [3.14, 0.5]}, "top_over_the_lowest_form_eV": {"r²SCAN": 3.14}}, {"hop": 2, "between_forms": ["F", "B"], "atoms_that_move_A": [["Rh", 2.51], ["La", 1.14]], "La_at_the_top": {"height_A": 1.23, "neighbours_A": {"Rh": [2.64, 2.65, 2.69, 2.74, 2.74, 2.91, 3.0, 3.0, 3.02, 3.02, 3.13]}, "next_atom_beyond_those_A": 3.53, "Voronoi_volume_A3": 17.1, "Bader_charge_e": 1.28}, "top_over_its_two_ends_eV": {"r²SCAN": [0.67, 1.73]}, "top_over_the_lowest_form_eV": {"r²SCAN": 3.39}}, {"hop": 3, "between_forms": ["D", "C"], "atoms_that_move_A": [["Rh", 2.77]], "Rh_at_the_top": {"height_A": 0.55, "neighbours_A": {"Rh": [2.35, 2.45, 2.62, 2.69, 2.72]}, "next_atom_beyond_those_A": 2.99, "Voronoi_volume_A3": 18.1, "Bader_charge_e": -0.02}, "top_over_its_two_ends_eV": {"r²SCAN": [1.0, 1.88]}, "top_over_the_lowest_form_eV": {"r²SCAN": 3.55}}], "lowest_route_along_[1-10]": {"hops_in_a_repeat": 4, "repeat_A": {"[1-10]": 2.69, "[33-2]": 0.0}, "highest_hop": 1, "migration_barrier_eV": {"r²SCAN": 3.14, "PBEsol": 3.18, "RPBE": 2.91}}, "lowest_route_along_[33-2]": {"hops_in_a_repeat": 11, "repeat_A": {"[1-10]": 1.34, "[33-2]": 4.46}, "highest_hop": 3, "migration_barrier_eV": {"r²SCAN": 3.55, "PBEsol": 3.68, "RPBE": 3.26}}}, {"defect": "La as an interstitial, or on a site beside an interstitial Rh atom", "not_calculated": "The learned potential put this defect's forms, and any routes that it found, over 1 eV above another's."}], "result": {"in the perfect crystal": {"carried_in_r²SCAN_by": "La in place of Rh, with one Rh vacancy", "activation_energy_eV": {"r²SCAN": 2.7, "PBEsol": 3.06, "RPBE": 2.53}}, "along [1-10]": {"carried_in_r²SCAN_by": "La in place of Rh, with one Rh vacancy", "activation_energy_eV": {"r²SCAN": 3.14, "PBEsol": 3.18, "RPBE": 2.91}}, "along [33-2]": {"carried_in_r²SCAN_by": "La in place of Rh, with one Rh vacancy", "activation_energy_eV": {"r²SCAN": 3.55, "PBEsol": 3.68, "RPBE": 3.26}}, "segregation_energy_eV_negative_if_bound": {"r²SCAN": -1.76, "PBEsol": -1.56, "RPBE": -1.59}, "easiest_top_over_the_lowest_state_in_the_perfect_crystal_eV": {"r²SCAN": 1.39, "PBEsol": 1.62, "RPBE": 1.32}, "easiest_direction_less_the_perfect_crystal_eV": {"r²SCAN": 0.44, "PBEsol": 0.12, "RPBE": 0.38}, "agreement": "The methods agree on the sign. In r²SCAN, PBEsol and RPBE the activation energy is higher along the boundary. They span 0.32 eV, or 73% of the largest.", "with_the_segregation_energy_counted": {"about": "That difference plus the segregation energy is the change in the activation energy of the flux of La, while it's dilute and in equilibrium with the perfect crystal. A strongly bound one soon fills its sites, and then gains less.", "easiest_direction_less_the_perfect_crystal_eV": {"r²SCAN": -1.31, "PBEsol": -1.44, "RPBE": -1.21}, "agreement": "The methods agree on the sign. In r²SCAN, PBEsol and RPBE that flux has a lower activation energy along the boundary. They span 0.23 eV, or 16% of the largest."}, "log10_rates": {"about": "The common logarithm of (kT/h) exp(−E/kT), per second, with that activation energy as E. The prefactor is assumed, and entropies and correlation are left out, so it may be off by a few powers of ten.", "at_100_C": {"easiest direction": {"r²SCAN": -29.5, "PBEsol": -30.1, "RPBE": -26.4, "spread": 3.7}, "perfect crystal": {"r²SCAN": -23.6, "PBEsol": -28.4, "RPBE": -21.3, "spread": 7.1}}, "at_400_C": {"easiest direction": {"r²SCAN": -10.4, "PBEsol": -10.7, "RPBE": -8.6, "spread": 2.1}, "perfect crystal": {"r²SCAN": -7.1, "PBEsol": -9.8, "RPBE": -5.8, "spread": 4.0}}}}, "structures": {"of": "La in place of Rh, with one Rh vacancy, at the boundary, relaxed in r²SCAN", "cell_A": [[9.4061, 4.4566, 0.0], [0.0, 8.9132, 0.0], [0.0, 0.0, 27.7499]], "boundary_at_z_A": 13.87, "symbols": "Rh Rh Rh Rh Rh Rh Rh Rh Rh Rh Rh Rh Rh Rh Rh Rh Rh Rh Rh Rh Rh Rh Rh Rh Rh Rh Rh Rh Rh Rh Rh Rh Rh Rh Rh Rh Rh Rh Rh Rh Rh Rh Rh Rh Rh Rh Rh Rh Rh Rh Rh Rh Rh Rh Rh Rh Rh Rh Rh Rh Rh Rh Rh Rh Rh Rh Rh Rh Rh Rh Rh Rh Rh Rh Rh Rh Rh Rh Rh Rh Rh Rh Rh Rh Rh Rh Rh Rh Rh Rh Rh Rh Rh Rh Rh Rh Rh Rh Rh Rh Rh Rh Rh Rh Rh Rh Rh Rh Rh Rh Rh Rh Rh Rh Rh Rh Rh Rh Rh Rh Rh Rh Rh Rh Rh Rh Rh Rh Rh Rh Rh Rh Rh Rh Rh Rh Rh Rh Rh Rh Rh Rh Rh Rh Rh Rh Rh Rh Rh Rh Rh Rh Rh Rh Rh Rh Rh Rh Rh Rh Rh Rh Rh Rh Rh Rh La", "lowest_form_A": [[1.34, 3.24, 0.0], [2.69, 1.21, 1.27], [2.69, 1.21, 26.48], [2.69, 7.7, 0.0], [4.03, 5.67, 1.27], [4.03, 5.67, 26.48], [4.03, 12.15, 0.0], [5.38, 10.12, 1.27], [5.38, 10.12, 26.48], [5.38, 7.7, 0.0], [6.72, 5.67, 1.27], [6.72, 5.67, 26.48], [6.72, 12.15, 0.0], [8.06, 10.12, 1.27], [8.06, 10.12, 26.48], [8.06, 7.7, 0.0], [9.41, 5.67, 1.27], [9.41, 5.67, 26.48], [9.41, 12.15, 0.0], [10.75, 10.12, 1.27], [10.75, 10.12, 26.48], [2.69, 3.65, 2.33], [1.34, 1.63, 3.51], [1.34, 4.05, 4.65], [2.68, 2.03, 5.79], [1.34, 0.01, 6.94], [1.34, 2.44, 8.1], [2.68, 0.42, 9.23], [2.67, 2.84, 10.4], [1.34, 0.84, 11.58], [2.84, 1.07, 13.88], [1.34, 0.85, 16.17], [2.67, 2.84, 17.34], [2.68, 0.42, 18.52], [1.34, 2.44, 19.65], [1.34, 0.01, 20.81], [2.68, 2.03, 21.96], [1.34, 4.05, 23.1], [1.34, 1.63, 24.24], [2.69, 3.65, 25.42], [4.03, 8.11, 2.33], [2.69, 6.08, 3.51], [2.69, 8.51, 4.64], [4.03, 6.48, 5.79], [2.68, 4.46, 6.94], [2.68, 6.89, 8.08], [4.03, 4.87, 9.23], [4.03, 7.3, 10.35], [2.68, 5.26, 11.55], [2.72, 7.72, 12.57], [4.01, 5.67, 13.87], [2.72, 7.72, 15.18], [2.68, 5.26, 16.2], [4.03, 7.3, 17.4], [4.03, 4.86, 18.52], [2.68, 6.89, 19.67], [2.68, 4.46, 20.81], [4.03, 6.48, 21.96], [2.69, 8.51, 23.1], [2.69, 6.08, 24.24], [4.03, 8.1, 25.42], [5.37, 12.56, 2.33], [4.03, 10.54, 3.51], [4.03, 12.97, 4.65], [5.36, 10.94, 5.8], [4.02, 8.92, 6.94], [4.03, 11.35, 8.09], [5.37, 9.32, 9.22], [5.38, 11.76, 10.35], [4.02, 9.75, 11.52], [4.08, 12.14, 12.6], [5.43, 10.13, 13.87], [4.08, 12.14, 15.15], [4.03, 9.75, 16.23], [5.38, 11.76, 17.4], [5.37, 9.32, 18.53], [4.03, 11.35, 19.66], [4.02, 8.92, 20.82], [5.36, 10.94, 21.95], [4.03, 12.97, 23.1], [4.03, 10.54, 24.24], [5.37, 12.56, 25.42], [6.72, 8.11, 2.33], [5.38, 6.09, 3.51], [5.37, 8.51, 4.65], [6.72, 6.49, 5.8], [5.37, 4.46, 6.94], [5.37, 6.89, 8.07], [6.72, 4.86, 9.22], [6.71, 7.3, 10.35], [5.37, 5.28, 11.54], [5.36, 7.72, 12.6], [6.66, 5.67, 13.87], [5.36, 7.72, 15.15], [5.37, 5.28, 16.21], [6.71, 7.3, 17.4], [6.72, 4.86, 18.53], [5.37, 6.89, 19.68], [5.37, 4.46, 20.81], [6.72, 6.48, 21.95], [5.37, 8.51, 23.1], [5.38, 6.09, 24.24], [6.72, 8.11, 25.42], [8.06, 12.56, 2.33], [6.72, 10.54, 3.51], [6.72, 12.97, 4.65], [8.06, 10.94, 5.79], [6.72, 8.92, 6.94], [6.72, 11.35, 8.07], [8.06, 9.32, 9.23], [8.06, 11.75, 10.35], [6.72, 9.73, 11.54], [6.73, 12.17, 12.6], [8.08, 10.12, 13.87], [6.73, 12.17, 15.15], [6.72, 9.73, 16.21], [8.06, 11.76, 17.4], [8.06, 9.32, 18.52], [6.72, 11.35, 19.68], [6.72, 8.91, 20.81], [8.06, 10.94, 21.96], [6.72, 12.97, 23.1], [6.72, 10.54, 24.24], [8.06, 12.56, 25.42], [9.4, 8.11, 2.33], [8.06, 6.09, 3.51], [8.06, 8.51, 4.64], [9.41, 6.49, 5.79], [8.07, 4.46, 6.93], [8.06, 6.9, 8.09], [9.41, 4.88, 9.23], [9.42, 7.3, 10.4], [8.07, 5.29, 11.52], [8.01, 7.69, 12.6], [9.25, 5.53, 13.87], [8.01, 7.69, 15.15], [8.07, 5.29, 16.23], [9.42, 7.3, 17.34], [9.41, 4.88, 18.52], [8.06, 6.9, 19.66], [8.07, 4.46, 20.82], [9.41, 6.49, 21.96], [8.06, 8.51, 23.1], [8.06, 6.09, 24.24], [9.4, 8.11, 25.42], [10.75, 12.56, 2.33], [9.4, 10.54, 3.51], [9.4, 12.97, 4.64], [10.75, 10.94, 5.79], [9.41, 8.92, 6.94], [9.41, 11.35, 8.08], [10.75, 9.32, 9.26], [10.75, 11.74, 10.37], [9.41, 9.71, 11.55], [9.37, 12.18, 12.57], [10.75, 10.41, 13.87], [9.37, 12.18, 15.18], [9.41, 9.71, 16.2], [10.75, 11.74, 17.38], [10.75, 9.32, 18.49], [9.41, 11.35, 19.67], [9.41, 8.92, 20.81], [10.75, 10.94, 21.96], [9.4, 12.97, 23.1], [9.4, 10.54, 24.24], [10.75, 12.56, 25.42], [1.34, 3.35, 13.87]], "top_of_the_easiest_route_A": [[1.34, 3.24, 0.0], [2.69, 1.21, 1.27], [2.69, 1.21, 26.48], [2.69, 7.7, 0.0], [4.03, 5.67, 1.27], [4.03, 5.67, 26.48], [4.03, 12.15, 0.0], [5.38, 10.12, 1.27], [5.38, 10.12, 26.48], [5.38, 7.7, 0.0], [6.72, 5.67, 1.27], [6.72, 5.67, 26.48], [6.72, 12.15, 0.0], [8.06, 10.12, 1.27], [8.06, 10.12, 26.48], [8.06, 7.7, 0.0], [9.41, 5.67, 1.27], [9.41, 5.67, 26.48], [9.41, 12.15, 0.0], [10.75, 10.12, 1.27], [10.75, 10.12, 26.48], [2.68, 3.65, 2.32], [1.34, 1.63, 3.5], [1.33, 4.05, 4.64], [2.66, 2.03, 5.78], [1.32, 0.0, 6.93], [1.32, 2.44, 8.1], [2.66, 0.41, 9.22], [2.68, 2.83, 10.36], [1.32, 0.75, 11.51], [2.8, 1.04, 13.87], [1.38, 0.87, 16.17], [2.76, 2.84, 17.52], [2.71, 0.43, 18.55], [1.36, 2.44, 19.69], [1.36, 0.01, 20.82], [2.7, 2.03, 21.98], [1.35, 4.06, 23.11], [1.35, 1.63, 24.25], [2.69, 3.65, 25.43], [4.02, 8.1, 2.32], [2.68, 6.08, 3.5], [2.67, 8.51, 4.64], [4.01, 6.48, 5.78], [2.66, 4.46, 6.93], [2.66, 6.88, 8.07], [4.0, 4.86, 9.23], [4.0, 7.31, 10.34], [2.7, 5.29, 11.52], [2.66, 7.69, 12.59], [4.0, 5.66, 13.89], [2.74, 7.72, 15.18], [2.76, 5.37, 16.3], [4.08, 7.34, 17.42], [4.08, 4.9, 18.54], [2.71, 6.9, 19.68], [2.7, 4.47, 20.83], [4.05, 6.49, 21.97], [2.7, 8.51, 23.11], [2.7, 6.09, 24.25], [4.04, 8.11, 25.43], [5.37, 12.56, 2.32], [4.02, 10.54, 3.5], [4.02, 12.96, 4.64], [5.35, 10.94, 5.79], [4.0, 8.92, 6.92], [4.02, 11.35, 8.06], [5.34, 9.32, 9.22], [5.33, 11.76, 10.38], [3.99, 9.75, 11.55], [4.06, 12.15, 12.78], [5.4, 10.13, 13.89], [2.18, 12.15, 15.16], [4.05, 9.8, 16.21], [5.38, 11.77, 17.38], [5.41, 9.35, 18.53], [4.07, 11.36, 19.7], [4.05, 8.93, 20.83], [5.4, 10.95, 21.98], [4.04, 12.97, 23.11], [4.04, 10.54, 24.25], [5.38, 12.56, 25.43], [6.71, 8.11, 2.32], [5.37, 6.08, 3.5], [5.36, 8.51, 4.63], [6.7, 6.48, 5.78], [5.35, 4.46, 6.93], [5.34, 6.89, 8.06], [6.68, 4.86, 9.22], [6.66, 7.29, 10.33], [5.34, 5.26, 11.56], [5.29, 7.7, 12.61], [6.66, 5.64, 13.9], [5.39, 7.72, 15.15], [5.37, 5.26, 16.21], [6.74, 7.3, 17.4], [6.75, 4.87, 18.53], [5.41, 6.91, 19.68], [5.4, 4.47, 20.83], [6.74, 6.49, 21.96], [5.39, 8.51, 23.11], [5.38, 6.09, 24.25], [6.72, 8.11, 25.43], [8.06, 12.56, 2.32], [6.71, 10.54, 3.51], [6.7, 12.96, 4.64], [8.04, 10.94, 5.79], [6.69, 8.92, 6.92], [6.68, 11.35, 8.08], [8.02, 9.32, 9.21], [8.01, 11.78, 10.34], [6.66, 9.73, 11.53], [6.71, 12.15, 12.63], [8.07, 10.1, 13.88], [6.69, 12.16, 15.16], [6.73, 9.74, 16.21], [8.08, 11.74, 17.39], [8.09, 9.32, 18.51], [6.74, 11.36, 19.68], [6.74, 8.93, 20.82], [8.07, 10.95, 21.96], [6.74, 12.97, 23.11], [6.73, 10.54, 24.25], [8.07, 12.56, 25.43], [9.4, 8.11, 2.32], [8.05, 6.08, 3.5], [8.05, 8.51, 4.64], [9.39, 6.48, 5.79], [8.04, 4.46, 6.92], [8.02, 6.88, 8.05], [9.38, 4.86, 9.21], [9.35, 7.28, 10.33], [8.04, 5.27, 11.53], [7.88, 7.68, 12.6], [9.27, 5.5, 13.9], [8.07, 7.69, 15.15], [8.08, 5.28, 16.23], [9.47, 7.3, 17.35], [9.43, 4.87, 18.51], [8.09, 6.9, 19.66], [8.09, 4.47, 20.82], [9.42, 6.49, 21.96], [8.07, 8.52, 23.11], [8.07, 6.09, 24.25], [9.41, 8.11, 25.42], [10.74, 12.56, 2.32], [9.4, 10.54, 3.5], [9.39, 12.96, 4.64], [10.73, 10.94, 5.78], [9.38, 8.91, 6.93], [9.38, 11.34, 8.07], [10.72, 9.31, 9.25], [10.72, 11.72, 10.34], [9.33, 9.77, 11.48], [9.36, 12.14, 12.59], [10.76, 10.3, 13.92], [9.4, 12.16, 15.18], [9.46, 9.69, 16.19], [10.78, 11.77, 17.4], [10.76, 9.34, 18.53], [9.42, 11.36, 19.67], [9.42, 8.93, 20.82], [10.76, 10.95, 21.96], [9.42, 12.97, 23.11], [9.41, 10.55, 24.24], [10.75, 12.56, 25.43], [1.17, 3.27, 12.92]]}, "run_times": ["search for forms and paths on the learned potential PET-MAD, 12 runs (107 to 168 atoms): 2 to 4,292 s each on 8 vCPUs (AMD EPYC, Intel Xeon).", "search for forms and paths on the learned potential PET-MAD, 2 runs (167 to 169 atoms): 1,671 to 8,914 s each on 16 vCPUs (AMD EPYC, Intel Xeon).", "force constants on the learned potential PET-MAD, from which DFT's optimiser starts, 10 runs (167 to 168 atoms): 54 to 158 s each on 8 vCPUs (AMD EPYC, Intel Xeon).", "r²SCAN relaxations of forms, paths and saddles in the DFT code, 11 runs (167 to 168 atoms): 19 to 109 s each on one H100.", "r²SCAN single point, with a search for lower electronic states, in the DFT code, 14 runs (107 to 168 atoms): 34 to 85 s each on one H100.", "PBEsol stresses of the perfect crystal, for its lattice, in the DFT code (1 atoms): 6 s on 16 vCPUs (AMD EPYC).", "PBEsol single point, with a search for lower electronic states, in the DFT code, 5 runs (167 to 168 atoms): 32 to 39 s each on one H100.", "RPBE stresses of the perfect crystal, for its lattice, in the DFT code (1 atoms): 5 s on 16 vCPUs (AMD EPYC).", "RPBE single point, with a search for lower electronic states, in the DFT code, 4 runs (167 to 168 atoms): 34 to 46 s each on one H100.", "r²SCAN single point, with a search for lower electronic states, in the DFT code, 2 runs (108 to 168 atoms): 39 to 84 s each on one H200.", "RPBE single point, with a search for lower electronic states, in the DFT code (168 atoms): 39 s on one H200.", "r²SCAN relaxations of forms, paths and saddles in the DFT code, 4 runs (107 to 108 atoms): 431 to 1,151 s each on 8 vCPUs (AMD EPYC 9755).", "PBEsol single point, with a search for lower electronic states, in the DFT code, 4 runs (107 to 108 atoms): 139 to 603 s each on 8 vCPUs (AMD EPYC, AMD EPYC 9755).", "RPBE single point, with a search for lower electronic states, in the DFT code, 4 runs (107 to 108 atoms): 259 to 510 s each on 8 vCPUs (AMD EPYC, AMD EPYC 9755)."]}